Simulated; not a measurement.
{"formula": "La2ScPt7P3", "space_group": "I-4m2", "property": "orbital make-up of the electronic states", "method": {"name": "r²SCAN, with Löwdin's projections of the states", "program": "our DFT code", "known_error": "In our tests on 61 crystals, our DFT code and VASP agreed within 0.05 eV on a centre and 1 point on a share nine times in ten, but another choice of orbitals often changes a share by 10 to 60% of itself, and typically moves a centre by 0.1 eV, or by 0.3 for an early metal's d and 0.7 for a metal's p."}, "notes": ["Our DFT code projects the states on free atoms' orbitals, made orthogonal by Löwdin's method, and our own script averages over energy, so counts and shares are approximate.", "A shell's centre is the mean energy of the middle 80% of its filled states, over all its element's atoms, and its marks are the means around their 10% and 90% points. Its count includes its share of the bonds, so a formally empty shell has one too.", "Energies are from the Fermi level, and states are counted down to −12 eV, or −17 for La 5d, Sc 3d and P 3p. A shell may have gaps between its marks, so its centre is a mean and needn't be a level. Weight in a distant band can pull a mark far out, and the centre too.", "Densities of states are of both spins, and are converged to about 5%, except beside narrow peaks and in dips. Those at the Fermi level are averaged over about 0.1 eV, so beside a steep edge they take in its tail.", "The rest of the states lies in shells that aren't named, such as most elements' outer s, or in no orbital, as between the atoms. Most metals' empty p shells aren't projected on, so their neighbours' counts and shares take in part of that weight.", "The d shells of La and Sc are wide enough to take in part of the neighbours' states, so their weight in the filled states and at the Fermi level can be too high.", "The f shell of La is empty in the free atom, so its count is mixed in from other states, and its weight in the filled states and at the Fermi level depends much on the projection.", "These states are calculated without spin–orbit coupling, which would split Pt 5d."], "structure": {"cell": {"a": 4.142, "c": 27.122}, "sites": [["La", "4e", 0, 0, 0.1656], ["Sc", "2a", 0, 0, 0], ["Pt", "2b", 0, 0, 0.5], ["Pt", "4e", 0, 0, 0.2918], ["Pt", "4f", 0, 0.5, 0.0718], ["Pt", "4f", 0, 0.5, 0.5725], ["P", "2c", 0, 0.5, 0.25], ["P", "4e", 0, 0, 0.3813]], "relaxed_in": "r²SCAN", "starting_structure": "a guess, made by putting other elements into another crystal's structure, and relaxing or resizing it with learned potentials"}, "values": {"filled_shells": {"La 5d": {"electrons_per_atom": 2.1, "centre_eV": -3.69, "lower_mark_eV": null, "upper_mark_eV": -0.8}, "La 4f": {"electrons_per_atom": 0.2, "centre_eV": -2.65, "lower_mark_eV": -5.7, "upper_mark_eV": -0.6}, "Sc 3d": {"electrons_per_atom": 1.8, "centre_eV": -3.5, "lower_mark_eV": -6.0, "upper_mark_eV": -1.2}, "Pt 5d": {"electrons_per_atom": 8.9, "centre_eV": -3.93, "lower_mark_eV": -6.1, "upper_mark_eV": -1.9}, "P 3p": {"electrons_per_atom": 3.6, "centre_eV": -5.0, "lower_mark_eV": -7.4, "upper_mark_eV": -1.2}}, "states_at_the_fermi_level_per_eV_per_atom": 0.34, "mean_states_per_eV_per_atom_in_ranges_from_the_fermi_level": {"−1.5 to 0 eV": 0.41, "−0.3 to 0 eV": 0.38, "0 to 0.3 eV": 0.31, "0 to 1.5 eV": 0.41}, "shares_at_the_fermi_level_percent": {"Pt 5d": 45, "La 5d": 17, "P 3p": 17, "Sc 3d": 4, "La 4f": 2, "the rest": 14}, "states_at_the_fermi_level_per_eV_per_atom_of_its_element": {"La 5d": 0.38, "La 4f": 0.049, "Sc 3d": 0.17, "Pt 5d": 0.28, "P 3p": 0.25}}, "ground_state": {"method": "r²SCAN", "program": "our DFT code", "energy_above_hull_meV_per_atom": 0, "magnetic_order": "none"}, "notes_on_the_results": {"notes": ["Part of La 5d lies far down, among the s bands, which pull its lower mark down to −9.1 eV, so that isn't given as a value.", "Within 1.5 eV of the Fermi level the density of states, per eV and atom and averaged over about 0.1 eV, is highest (0.72) at −1.45 eV. Within 1.5 eV of the Fermi level it is lowest (0.20) at −0.60 eV."]}, "run_times": {"this_property": ["Our DFT code, r²SCAN single point with density of states (13 atoms, 9×9×9 k-mesh, 16×16×16 k-mesh for the density of states): 1.8 min on 16 vCPUs (AMD EPYC)."]}}